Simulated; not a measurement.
{"formula": "Ra2HgO2Br2", "space_group": "C2/m", "property": "orbital make-up of the electronic states", "method": {"name": "r²SCAN+rVV10, with Löwdin's projections of the states", "program": "our DFT code", "known_error": "In our tests on 61 crystals, our DFT code and VASP agreed within 0.05 eV on a centre and 1 point on a share nine times in ten, but another choice of orbitals often changes a share by 10 to 60% of itself, and typically moves a centre by 0.1 eV, or by 0.3 for an early metal's d and 0.7 for a metal's p."}, "notes": ["Our DFT code projects the states on free atoms' orbitals, made orthogonal by Löwdin's method, and our own script averages over energy, so counts and shares are approximate.", "A shell's centre is the mean energy of the middle 80% of its filled states, over all its element's atoms, and its marks are the means around their 10% and 90% points. Its count includes its share of the bonds, so a formally empty shell has one too.", "What a shell has below the lowest energy that is counted, as in the 2s bands of N, O and F, is left out, so its count can be short.", "Energies are from the valence-band top, and states are counted down to −12 eV, or −17 for Hg 5d. A shell may have gaps between its marks, so its centre is a mean and needn't be a level. Weight in a distant band can pull a mark far out, and the centre too.", "The shares of the highest filled and the lowest empty state are means over any states that are degenerate with them. Those within 0.3 eV can differ, since a flatter band nearby can outweigh that state.", "The empty d shell of Ra is projected on for the shares, and not for the counts.", "The d shell of Ra is wide enough to take in part of the neighbours' states, so its weight in the filled states can be too high.", "These states are calculated without spin–orbit coupling, which would split Br 4p and Hg 5d.", "The remaining notes are on the crystal's structure and ground state.", "Nearly all the compounds of Ra from which the hull is built are copies of like elements' compounds, so a missing competing phase is likelier than usual.", "The gap in r²SCAN+rVV10 is typically 20 to 30% too narrow, by our tests."], "caution": "Some of these results are doubtful; see the notes after them.", "values": {"filled_shells": {"Hg 5d": {"electrons_per_atom": 9.6, "centre_eV": -5.4, "lower_mark_eV": -5.8, "upper_mark_eV": -3.9}, "O 2p": {"electrons_per_atom": 5.3, "centre_eV": -1.15, "lower_mark_eV": -4.9, "upper_mark_eV": -0.1}, "Br 4p": {"electrons_per_atom": 5.8, "centre_eV": -1.5, "lower_mark_eV": -2.5, "upper_mark_eV": -0.7}}, "shares_within_0.3_eV_of_the_valence_band_top_percent": {"O 2p": 75, "Hg 5d": 8, "Br 4p": 6, "Ra 6d": 5, "the rest": 5}, "shares_within_0.3_eV_of_the_conduction_band_bottom_percent": {"O 2p": 18, "Hg 5d": 8, "Br 4p": 2, "Ra 6d": 1, "the rest": 71}, "shares_of_the_highest_filled_state_percent": {"O 2p": 79, "Hg 5d": 8, "Br 4p": 5, "Ra 6d": 3, "the rest": 5}, "shares_of_the_lowest_empty_state_percent": {"O 2p": 17, "Hg 5d": 9, "Ra 6d": 1, "the rest": 74}}, "structure": {"cell": {"a": 12.27, "b": 4.371, "c": 8.486, "beta": 121.69}, "sites": [["Ra", "4i", 0.1919, 0, 0.754], ["Hg", "2a", 0, 0, 0], ["O", "4i", 0.1809, 0, 0.0635], ["Br", "4i", 0.4272, 0, 0.6424]], "relaxed_in": "r²SCAN+rVV10", "starting_structure": "a guess, made by putting other elements into another crystal's structure, with its cell estimated from like compounds, by learned potentials and a fit to DFT's volumes"}, "ground_state": {"method": "r²SCAN+rVV10", "program": "our DFT code", "energy_above_hull_meV_per_atom": 0, "magnetic_order": "none"}, "notes_on_the_results": {"notes": ["The rest of the states lies in shells that aren't named, such as most elements' outer s, or in no orbital, as between the atoms. At the conduction-band bottom it is so large that the named shells are a poor description. Most metals' empty p shells aren't projected on, so their neighbours' counts and shares take in part of that weight."]}, "run_times": {"this_property": ["Our DFT code, r²SCAN+rVV10 single point with density of states, 2 runs (7 atoms, 7×7×7 k-mesh, 14×14×14 k-mesh for the density of states): 24 to 26 s each on 16 vCPUs (AMD EPYC).", "Of these, the runs added for the analysis of the shells (methods run: r²SCAN+rVV10) used 6.9 vCPU-minutes.", "Of these, the runs added for the analysis of the band edges (methods run: r²SCAN+rVV10) used 6.4 vCPU-minutes.", "A calculation may also rest on runs that weren't added for it."]}}